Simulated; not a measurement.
{"material": "P-4m2 Ga₂AsP(100) [zincblende (110)] on P4/nmm BaHfN₂(001)", "family": "junctions of semiconductors and insulators", "design": {"substrate": "BaHfN2", "film": "Ga2AsP", "fit": 1}, "method": "One abrupt interface between two stoichiometric slabs in vacuum, at 0 K, with the film strained to the substrate. Indices are on the axes of each space group's standard setting. Each crystal was relaxed beforehand in r²SCAN+rVV10 in VASP. The learned potential PET-MAD ranked its faces and endings, and with D3 chose the arrangement, and but for magnetic metals and some other magnets set the film's thinning and inner displacements and each slab's far face, which DFT holds as they are. r²SCAN+rVV10 in our DFT code (PAW, 480 eV, dipole correction) relaxed up to 6 Å on each side of the interface, and the same atoms of each slab alone, for up to three pairs of endings. The values are those of the pair with the highest work of separation less the cost of its two cuts, which is the potential's less what the bare slabs gain in DFT. Band edges are those of the unstrained bulk crystals in HSE06, plus any spin–orbit shift from r²SCAN in VASP, lined up by the atoms' potentials in each slab's middle, and followed to the interface along any field there.", "check_against_measurements": {"summary": "The valence offsets were compared with published measurements on 103 pairs, whatever face was measured, and the conduction offsets on 40, many of them derived from measured gaps. They were 0.91 and 0.93 eV off (root mean square). Half of the valence offsets were within 0.38 eV, but 19 missed by over 1 eV, and the worst by 3.9 eV. Sorted afterwards, those with a face that is said to be made neutral by a partly filled plane, or with a warning of a field, did no better than predicting no change, and those with a gap of over 6 eV were about 1.2 eV off. The work and the dipole are unchecked. About a fifth of the library was added after this comparison: most of its magnets, ordered alloys and semimetals, every crystal of over 24 atoms, and those with Pr, Nd or a noble gas.", "properties": {"valence offset": {"bar": "missed, with a mean error in a change of 0.92 eV, against a bar of 0.35 and 1.76 for predicting no change", "least_change_taken_as_resolved": "0.95 eV"}, "conduction offset": {"bar": "missed, with a mean error in a change of 0.70 eV, against a bar of 0.35 and 1.42 for predicting no change", "least_change_taken_as_resolved": "0.95 eV"}}}, "warnings": ["Under this face, Ga₂AsP's ordered cell has planes with unlike shares of As and P, where a random alloy's are alike. So its bare levels and the values belong to this ordering and ending, and needn't be the alloy's.", "Ga₂AsP is a small ordered cell, which stands for a crystal whose mixed atoms are usually disordered. Its gap and band edges may differ from a random one's by a few tenths of an eV.", "Nothing tests how far the two crystals would react in time, or whether this interface could be grown. Other faces, endings or oxygen contents can give very different values."], "substrate": {"formula": "BaHfN2", "space_group": "P4/nmm", "lattice_lengths_A": [4.123, 4.123, 8.356], "face": "(001)", "cells_in_the_ending": 1, "outer_planes_before_relaxing": "BaN, Hf at 2.2 Å, N₂ at 2.9 Å", "on_the_relaxed_bare_face": "each element's outermost atom lies at a depth of 0.0 Å for Ba, 0.3 Å for N and 2.2 Å for Hf", "hse06_gap_eV": 2.14, "r2scan_rvv10_gap_without_spin_orbit_coupling_eV": 1.6, "spin_orbit_coupling_included": true, "bare_ionisation_energy_eV": 2.52, "bare_electron_affinity_eV": 0.37}, "film": {"formula": "Ga2AsP", "space_group": "P-4m2", "lattice_lengths_A": [3.912, 3.912, 5.561], "face": "(100)", "cells_in_the_ending": 1, "outer_planes_before_relaxing": "GaP, GaAs at 2.0 Å", "on_the_relaxed_bare_face": "each element's outermost atom lies at a depth of 0.0 Å for P, 0.5 Å for Ga and 2.0 Å for As", "note": "The lattice lengths are the unstrained crystal's, and the bare levels the strained film's.", "hse06_gap_eV": 1.76, "r2scan_rvv10_gap_without_spin_orbit_coupling_eV": 1.45, "spin_orbit_coupling_included": true, "bare_ionisation_energy_eV": 5.47, "bare_electron_affinity_eV": 3.71}, "fit": "3 cells of Ga₂AsP(100) on 4 of BaHfN₂(001), with [001] along [110], in 68.0 Å² and 168 atoms; the film is strained by +4.8% and −0.6% in the plane and −1.3% along its normal", "values": {"valence_offset_eV": -0.98, "conduction_offset_eV": -1.36, "work_of_separation_J_per_m2": 0.44, "shortest_distance_across_A": 3.4, "interface_dipole_eV": 1.97, "alignment": "staggered (type II), with the lower conduction edge in Ga₂AsP and the higher valence edge in BaHfN₂"}, "standard_errors": {}, "definitions": {"valence_offset_eV": "The film's valence edge less the substrate's.", "conduction_offset_eV": "The film's conduction edge less the substrate's.", "work_of_separation_J_per_m2": "The energy to part the interface into two relaxed slabs, with the film still strained.", "shortest_distance_across_A": "The shortest distance between an atom of the substrate and one of the film.", "interface_dipole_eV": "How far joining raises the film's levels against the substrate's, from where a common vacuum level puts them."}, "search": ["the learned potential PET-MAD, with D3's dispersion, relaxed 32 placings of 2 pairs of endings, and has a work of separation of 0.66 J/m² for this one", "BaHfN₂ ends, before relaxing and in one cell of its face, in BaN, Hf at 2.2 Å, N₂ at 2.9 Å", "Ga₂AsP ends, before relaxing and in one cell of its face, in GaP, GaAs at 2.0 Å", "Ga₂AsP's indices are on its ordered cell's axes, and its (100) is the (110) face of its parent zincblende"], "other_endings": ["in the same DFT with Ga₂AsP ending in GaAs, GaP at 2.0 Å, which ranks 0.04 J/m² behind: valence offset −1.08 eV, conduction offset −1.46 eV, dipole +1.84 eV and work of separation 0.40 J/m², with a bare ionisation energy of 5.44 eV for Ga₂AsP and As–Ba nearest across (its joined cell's furthest atom, of Ga, moved 0.74 Å)"], "bonding": "shortest distance across 3.40 Å (P–Ba, the film's atom first); contacts within 1.17 times their covalent radii and 0.7 Å of both atoms' shortest: P–Ba 4.4 per nm² at 3.40–3.53 Å, Ga–Ba 1.5 per nm² at 3.71 Å", "structure": {"cell_A": [[4.123, 4.123, 0.0], [-8.246, 8.246, 0.0], [0.0, 0.0, 61.44]], "symbols": "Ba N Hf N N Hf N Ba Ba N Hf N N Hf N Ba Ba N Hf N N Hf N Ba Ba N Hf N N Hf N Ba Ba N Hf N N Hf N Ba Ba N Hf N N Hf N Ba Ba N Hf N N Hf N Ba Ba N Hf N N Hf N Ba Ba N Hf N N Hf N Ba Ba N Hf N N Hf N Ba Ba N Hf N N Hf N Ba Ba N Hf N N Hf N Ba Ga As Ga P Ga As Ga P Ga As Ga P Ga As Ga P Ga As Ga P Ga As Ga P Ga As Ga P Ga As Ga P Ga As Ga P Ga As Ga P Ga As Ga P Ga As Ga P Ga As Ga P Ga As Ga P Ga As Ga P Ga As Ga P Ga As Ga P Ga As Ga P", "substrate_atoms": 96, "positions_from_the_learned_potential_A": [[-4.12, 6.18, 6.96], [-2.07, 4.12, 7.31], [-2.06, 4.12, 9.28], [0.0, 8.24, 10.0], [-2.06, 6.18, 10.0], [-4.12, 6.18, 10.71], [-4.12, 6.18, 12.69], [-2.06, 4.12, 12.9], [-4.12, 6.18, 15.44], [-2.06, 4.12, 15.65], [-2.06, 4.12, 17.63], [-4.12, 4.12, 18.35], [-2.06, 6.18, 18.35], [-4.12, 6.18, 19.06], [-4.12, 6.18, 21.04], [-2.06, 4.12, 21.26], [-4.12, 6.18, 23.79], [-2.06, 4.12, 24.01], [-2.06, 4.13, 25.99], [-4.12, 4.13, 26.66], [-2.06, 6.19, 26.68], [-4.12, 6.18, 27.42], [-4.11, 6.2, 29.37], [-2.05, 4.06, 29.78], [-4.12, 10.3, 6.96], [-2.07, 8.24, 7.31], [-2.06, 8.24, 9.28], [-4.12, 8.24, 10.0], [-2.06, 10.3, 10.0], [-4.12, 10.31, 10.71], [-4.12, 10.31, 12.69], [-2.06, 8.25, 12.9], [-4.12, 10.31, 15.44], [-2.06, 8.25, 15.65], [-2.06, 8.25, 17.63], [-4.12, 8.25, 18.35], [-6.18, 6.18, 18.35], [-4.12, 10.31, 19.06], [-4.12, 10.31, 21.04], [-2.06, 8.25, 21.26], [-4.12, 10.31, 23.79], [-2.06, 8.25, 24.01], [-2.06, 8.25, 26.0], [-4.13, 8.25, 26.68], [-6.19, 6.19, 26.69], [-4.12, 10.31, 27.43], [-4.17, 10.32, 29.37], [-2.06, 8.12, 29.94], [0.0, 2.06, 6.96], [-6.19, 8.24, 7.31], [-6.18, 8.24, 9.28], [-4.12, 12.37, 10.0], [-6.18, 10.3, 10.0], [0.0, 2.06, 10.71], [0.0, 2.06, 12.69], [-6.18, 8.25, 12.9], [0.0, 2.06, 15.44], [-6.18, 8.25, 15.65], [-6.18, 8.25, 17.63], [0.0, 0.0, 18.35], [2.06, 2.06, 18.35], [0.0, 2.06, 19.06], [0.0, 2.06, 21.04], [-6.18, 8.25, 21.26], [0.0, 2.06, 23.79], [-6.18, 8.25, 24.01], [-6.18, 8.24, 26.0], [-4.12, 12.36, 26.68], [-6.18, 10.31, 26.68], [0.0, 2.06, 27.43], [-0.01, 2.11, 29.37], [-6.1, 8.23, 29.85], [0.0, 6.18, 6.96], [2.05, 4.12, 7.31], [2.06, 4.12, 9.28], [0.0, 4.12, 10.0], [2.06, 6.18, 10.0], [0.0, 6.18, 10.71], [-0.0, 6.18, 12.69], [2.06, 4.12, 12.9], [-0.0, 6.18, 15.44], [2.06, 4.12, 15.65], [2.06, 4.12, 17.63], [0.0, 4.12, 18.35], [2.06, 6.18, 18.35], [-0.0, 6.18, 19.06], [-0.0, 6.18, 21.04], [2.06, 4.12, 21.26], [-0.0, 6.18, 23.79], [2.06, 4.12, 24.01], [2.06, 4.12, 26.0], [0.0, 4.12, 26.69], [-2.05, 2.07, 26.67], [0.01, 6.2, 27.41], [0.02, 6.28, 29.35], [2.05, 4.02, 29.94], [-2.64, 9.04, 53.75], [-0.4, 8.52, 54.48], [-3.56, 5.38, 52.42], [-3.94, 7.74, 52.29], [-2.93, 8.76, 50.36], [-0.48, 8.46, 50.41], [-3.57, 5.38, 48.46], [-3.94, 7.75, 48.46], [-2.94, 8.74, 46.52], [-0.5, 8.43, 46.53], [-3.57, 5.38, 44.6], [-3.94, 7.75, 44.6], [-2.94, 8.74, 42.67], [-0.5, 8.43, 42.67], [-3.57, 5.38, 40.74], [-3.94, 7.75, 40.74], [-2.94, 8.74, 38.81], [-0.5, 8.43, 38.81], [-3.55, 5.36, 36.9], [-3.93, 7.74, 36.88], [-2.94, 8.73, 34.95], [-0.52, 8.4, 34.93], [-3.32, 5.6, 33.44], [-3.88, 7.81, 32.94], [2.86, 3.54, 53.75], [-3.15, 11.27, 54.48], [-6.31, 8.12, 52.42], [1.56, 2.24, 52.29], [2.57, 3.26, 50.36], [-3.23, 11.21, 50.41], [-6.31, 8.13, 48.46], [1.55, 2.25, 48.46], [2.56, 3.24, 46.52], [-3.25, 11.18, 46.53], [-6.31, 8.13, 44.6], [1.55, 2.25, 44.6], [2.56, 3.24, 42.67], [-3.25, 11.18, 42.67], [-6.31, 8.13, 40.74], [1.55, 2.25, 40.74], [2.56, 3.24, 38.81], [-3.25, 11.18, 38.81], [-6.29, 8.13, 36.92], [1.56, 2.25, 36.88], [2.55, 3.23, 34.95], [-3.27, 11.15, 34.98], [-6.05, 8.36, 33.55], [1.64, 2.29, 32.94], [0.11, 6.29, 53.75], [2.35, 5.78, 54.48], [-0.81, 2.63, 52.42], [-1.19, 4.99, 52.29], [-0.18, 6.01, 50.36], [2.27, 5.71, 50.41], [-0.82, 2.64, 48.46], [-1.2, 5.0, 48.46], [-0.19, 5.99, 46.52], [2.25, 5.68, 46.53], [-0.82, 2.64, 44.6], [-1.2, 5.0, 44.6], [-0.19, 5.99, 42.67], [2.25, 5.68, 42.67], [-0.82, 2.64, 40.74], [-1.2, 5.0, 40.74], [-0.19, 5.99, 38.81], [2.25, 5.68, 38.81], [-0.81, 2.63, 36.9], [-1.18, 4.99, 36.86], [-0.2, 5.98, 34.93], [2.23, 5.65, 34.93], [-0.56, 2.85, 33.45], [-1.12, 5.05, 32.9]], "relaxed_positions_A": [[-4.12, 6.18, 6.96], [-2.07, 4.12, 7.31], [-2.06, 4.12, 9.28], [0.0, 8.24, 10.0], [-2.06, 6.18, 10.0], [-4.12, 6.18, 10.71], [-4.12, 6.18, 12.69], [-2.06, 4.12, 12.9], [-4.12, 6.18, 15.44], [-2.06, 4.12, 15.65], [-2.06, 4.12, 17.63], [-4.12, 4.12, 18.35], [-2.06, 6.18, 18.35], [-4.12, 6.18, 19.06], [-4.12, 6.18, 21.04], [-2.06, 4.12, 21.26], [-4.12, 6.18, 23.79], [-2.06, 4.12, 24.01], [-2.06, 4.13, 25.99], [-4.12, 4.13, 26.67], [-2.06, 6.19, 26.69], [-4.13, 6.18, 27.42], [-4.12, 6.17, 29.38], [-2.04, 4.11, 29.71], [-4.12, 10.3, 6.96], [-2.07, 8.24, 7.31], [-2.06, 8.24, 9.28], [-4.12, 8.24, 10.0], [-2.06, 10.3, 10.0], [-4.12, 10.31, 10.71], [-4.12, 10.31, 12.69], [-2.06, 8.25, 12.9], [-4.12, 10.31, 15.44], [-2.06, 8.25, 15.65], [-2.06, 8.25, 17.63], [-4.12, 8.25, 18.35], [-6.18, 6.18, 18.35], [-4.12, 10.31, 19.06], [-4.12, 10.31, 21.04], [-2.06, 8.25, 21.26], [-4.12, 10.31, 23.79], [-2.06, 8.25, 24.01], [-2.06, 8.25, 26.0], [-4.12, 8.24, 26.7], [-6.18, 6.19, 26.68], [-4.12, 10.31, 27.42], [-4.14, 10.31, 29.37], [-2.06, 8.2, 29.85], [0.0, 2.06, 6.96], [-6.19, 8.24, 7.31], [-6.18, 8.24, 9.28], [-4.12, 12.37, 10.0], [-6.18, 10.3, 10.0], [0.0, 2.06, 10.71], [0.0, 2.06, 12.69], [-6.18, 8.25, 12.9], [0.0, 2.06, 15.44], [-6.18, 8.25, 15.65], [-6.18, 8.25, 17.63], [0.0, 0.0, 18.35], [2.06, 2.06, 18.35], [0.0, 2.06, 19.06], [0.0, 2.06, 21.04], [-6.18, 8.25, 21.26], [0.0, 2.06, 23.79], [-6.18, 8.25, 24.01], [-6.18, 8.25, 26.0], [-4.12, 12.37, 26.68], [-6.18, 10.31, 26.69], [-0.0, 2.06, 27.42], [-0.02, 2.06, 29.38], [-6.11, 8.27, 29.8], [0.0, 6.18, 6.96], [2.05, 4.12, 7.31], [2.06, 4.12, 9.28], [0.0, 4.12, 10.0], [2.06, 6.18, 10.0], [0.0, 6.18, 10.71], [0.0, 6.18, 12.69], [2.06, 4.12, 12.9], [0.0, 6.18, 15.44], [2.06, 4.12, 15.65], [2.06, 4.12, 17.63], [0.0, 4.12, 18.35], [2.06, 6.18, 18.35], [0.0, 6.18, 19.06], [0.0, 6.18, 21.04], [2.06, 4.12, 21.26], [0.0, 6.18, 23.79], [2.06, 4.12, 24.01], [2.06, 4.12, 26.0], [0.0, 4.12, 26.69], [-2.05, 2.06, 26.67], [0.01, 6.19, 27.4], [0.03, 6.24, 29.35], [2.06, 4.08, 29.85], [-2.65, 9.01, 53.69], [-0.41, 8.5, 54.42], [-3.57, 5.35, 52.36], [-3.95, 7.71, 52.23], [-2.94, 8.73, 50.3], [-0.49, 8.43, 50.35], [-3.58, 5.36, 48.4], [-3.96, 7.72, 48.39], [-2.95, 8.71, 46.46], [-0.51, 8.4, 46.47], [-3.58, 5.36, 44.54], [-3.96, 7.72, 44.53], [-2.95, 8.71, 42.6], [-0.51, 8.4, 42.61], [-3.58, 5.36, 40.68], [-3.96, 7.72, 40.67], [-2.95, 8.71, 38.74], [-0.51, 8.4, 38.75], [-3.56, 5.36, 36.82], [-3.94, 7.72, 36.82], [-2.97, 8.71, 34.87], [-0.54, 8.39, 34.87], [-3.32, 5.62, 33.38], [-3.87, 7.81, 32.86], [2.85, 3.52, 53.69], [-3.16, 11.25, 54.42], [-6.32, 8.1, 52.36], [1.55, 2.22, 52.23], [2.56, 3.24, 50.3], [-3.24, 11.18, 50.35], [-6.33, 8.11, 48.4], [1.54, 2.23, 48.39], [2.55, 3.22, 46.46], [-3.26, 11.15, 46.47], [-6.33, 8.11, 44.54], [1.54, 2.23, 44.53], [2.55, 3.22, 42.6], [-3.26, 11.15, 42.61], [-6.33, 8.11, 40.68], [1.54, 2.23, 40.67], [2.55, 3.22, 38.74], [-3.26, 11.15, 38.75], [-6.3, 8.12, 36.84], [1.55, 2.23, 36.82], [2.54, 3.2, 34.87], [-3.27, 11.14, 34.91], [-6.02, 8.39, 33.5], [1.64, 2.3, 32.86], [0.1, 6.26, 53.69], [2.33, 5.75, 54.42], [-0.82, 2.6, 52.36], [-1.2, 4.97, 52.23], [-0.19, 5.99, 50.3], [2.26, 5.68, 50.35], [-0.83, 2.61, 48.4], [-1.21, 4.98, 48.39], [-0.2, 5.97, 46.46], [2.23, 5.66, 46.47], [-0.83, 2.61, 44.54], [-1.21, 4.98, 44.53], [-0.2, 5.97, 42.6], [2.23, 5.66, 42.61], [-0.83, 2.61, 40.68], [-1.21, 4.98, 40.67], [-0.2, 5.97, 38.74], [2.23, 5.66, 38.75], [-0.82, 2.61, 36.82], [-1.19, 4.98, 36.81], [-0.22, 5.95, 34.86], [2.22, 5.63, 34.86], [-0.55, 2.85, 33.38], [-1.13, 5.04, 32.86]], "largest_force_eV_per_A": 0.03}, "run_times": ["structure search with the learned potential PET-MAD and D3 (168 atoms): 331 s on 16 vCPUs (AMD EPYC).", "r²SCAN+rVV10 potentials and edges of a bulk crystal in our DFT code, 2 runs (4 to 8 atoms): 6 to 7 s each on 16 vCPUs (AMD EPYC, Intel Xeon).", "HSE06 band edges of a bulk crystal in our DFT code, 2 runs (4 to 8 atoms): 6 to 8 s each on 16 vCPUs (AMD EPYC, Intel Xeon).", "r²SCAN+rVV10 relaxation of a slab in our DFT code, 5 runs (72 to 168 atoms): 46 to 1,896 s each on 16 vCPUs (AMD EPYC, Intel Xeon).", "r²SCAN+rVV10 single point of a slab in our DFT code, 5 runs (72 to 168 atoms): 38 to 506 s each on 16 vCPUs (AMD EPYC, Intel Xeon)."]}